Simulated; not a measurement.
{"formula": "Fr3TlCl4", "space_group": "P2/c", "property": "Bader charges", "method": {"name": "r²SCAN+rVV10, with Bader's analysis of the density", "program": "our DFT code", "known_error": "In our tests on over 100 crystals, our DFT code's and VASP's mean charges of an element differed by 0.01 e in the median, and by about 0.3 e at most, in perchlorates, where our DFT code's match a calculation with all the electrons."}, "notes": ["A Bader charge is not an oxidation state: in a salt it's usually smaller, and in an alloy it also counts how the atoms share the space.", "Our own script averages the atoms' charges, and gives any maximum of the density on a bond between two like atoms of a non-metal or metalloid to those atoms.", "The values leave out spin–orbit coupling.", "The remaining notes are on the crystal's structure and ground state.", "Nearly all the compounds of Fr from which the hull is built are copies of like elements' compounds, so a missing competing phase is likelier than usual.", "Without spin–orbit coupling, the gap in r²SCAN+rVV10 of a halide of Tl or Pb is typically about 10% too narrow.", "With spin–orbit coupling a gap in r²SCAN+rVV10 is usually too narrow, so it needn't be nearer the real one than the gap without."], "values": {"mean_charges_e": {"Fr": 0.86, "Tl": 0.74, "Cl": -0.83}, "mean_basin_volumes_Å3": {"Fr": 44.3, "Tl": 35.1, "Cl": 37.8}}, "structure": {"cell": {"a": 8.448, "b": 9.784, "c": 8.413, "beta": 109.74}, "sites": [["Fr", "2e", 0, 0.1222, 0.25], ["Fr", "2e", 0, 0.6304, 0.25], ["Fr", "2f", 0.5, 0.3733, 0.25], ["Tl", "2f", 0.5, 0.8807, 0.25], ["Cl", "4g", 0.2569, 0.3638, 0.511], ["Cl", "4g", 0.2749, 0.1117, -0.0005]], "relaxed_in": "r²SCAN+rVV10", "starting_structure": "a guess, made by putting other elements into another crystal's structure, with its cell estimated from like compounds, by learned potentials and a fit to DFT's volumes"}, "ground_state": {"method": "r²SCAN+rVV10", "program": "our DFT code", "energy_above_hull_meV_per_atom": 58, "magnetic_order": "none"}, "notes_on_the_results": {"notes": ["The basins leave out 2% of the cell, where the density is under 0.001 electrons per bohr³."]}, "run_times": {"this_property": ["Our DFT code, r²SCAN+rVV10 single point with Bader charges (16 atoms, 60 k-points): 21 s on 16 vCPUs (Intel Xeon)."]}}